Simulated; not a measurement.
{"material": "R-3m AgInO₂(11-20) on P2₁/c Ba₂Bi₂O₅(011)", "family": "junctions of semiconductors and insulators", "design": {"substrate": "Ba2Bi2O5", "film": "AgInO2", "fit": 1}, "method": "One abrupt interface between two stoichiometric slabs in vacuum, at 0 K, with the film strained to the substrate. Each crystal was relaxed beforehand in r²SCAN+rVV10 in VASP. The learned potential PET-MAD ranked its faces and endings, and with D3 chose the arrangement, and but for a ferromagnet set the film's thinning and inner displacements and each slab's far face, which DFT holds as they are. r²SCAN+rVV10 in our DFT code (PAW, 480 eV, dipole correction) relaxed up to 6 Å on each side of the interface, and the same atoms of each slab alone, for up to three pairs of endings. The values are those of the pair with the highest work of separation less what its two cuts cost in the potential. Band edges are those of the unstrained bulk crystals in HSE06, plus any spin–orbit shift from r²SCAN in VASP, lined up by the atoms' potentials in each slab's middle, and followed to the interface along any field there.", "check_against_measurements": {"summary": "The valence offsets were compared with published measurements on 103 pairs, whatever face was measured, and the conduction offsets on 40, many of them derived from measured gaps. They were 0.91 and 0.93 eV off (root mean square). Half of the valence offsets were within 0.38 eV, but 19 missed by over 1 eV, and the worst by 3.9 eV. Sorted afterwards, those with a face that is said to be made neutral by a partly filled plane, or with a warning of a field, did no better than predicting no change, and those with a gap of over 6 eV were about 1.2 eV off. The work and the dipole are unchecked. About a fifth of the library was added after this comparison: most of its magnets, ordered alloys and semimetals, every crystal of over 24 atoms, and those with Pr, Nd or a noble gas.", "properties": {"valence offset": {"bar": "missed, with a mean error in a change of 0.92 eV, against a bar of 0.35 and 1.76 for predicting no change", "least_change_taken_as_resolved": "0.95 eV"}, "conduction offset": {"bar": "missed, with a mean error in a change of 0.70 eV, against a bar of 0.35 and 1.42 for predicting no change", "least_change_taken_as_resolved": "0.95 eV"}}}, "known_limit": "Our DFT code often warns that a k-mesh, which is shifted off Γ, lacks the crystal's symmetry. For 107 bulk crystals with that warning, the HSE06 gaps were within 0.1 eV of VASP's. Its effect on the slabs is untested.", "warnings": ["Nothing tests whether the two crystals would react, or whether this interface could be grown. Other faces, endings or oxygen contents can give very different values."], "substrate": {"formula": "Ba2Bi2O5", "space_group": "P2_1/c", "lattice_lengths_A": [7.339, 7.543, 6.07], "face": "(011)", "cells_in_the_ending": 1, "outer_planes_before_relaxing": "BiO, BaO at 0.5 Å, O₂ at 0.9 Å, BaBi at 1.2 Å", "hse06_gap_eV": 2.73, "spin_orbit_coupling_included": true, "bare_ionisation_energy_eV": 4.58, "bare_electron_affinity_eV": 1.85}, "film": {"formula": "AgInO2", "space_group": "R-3m", "lattice_lengths_A": [3.275, 3.275, 18.912], "face": "(11-20)", "cells_in_the_ending": 1, "outer_planes_before_relaxing": "AgInO₂, AgInO₂ at 1.6 Å", "hse06_gap_eV": 1.62, "spin_orbit_coupling_included": true, "bare_ionisation_energy_eV": 5.91, "bare_electron_affinity_eV": 4.29}, "fit": "2 cells of AgInO₂(11-20) on 1 of Ba₂Bi₂O₅(011), with [2-201] along [100], in 70.6 Å² and 184 atoms; the film is strained by +1.4% and −2.7% in the plane and +0.9% along its normal", "values": {"valence_offset_eV": 0.44, "conduction_offset_eV": -0.67, "work_of_separation_J_per_m2": 1.21, "shortest_distance_across_A": 2.11, "interface_dipole_eV": 1.78, "alignment": "straddling (type I), with the lower conduction edge in AgInO₂ and the higher valence edge in AgInO₂"}, "standard_errors": {}, "definitions": {"valence_offset_eV": "The film's valence edge less the substrate's.", "conduction_offset_eV": "The film's conduction edge less the substrate's.", "work_of_separation_J_per_m2": "The energy to part the interface into two relaxed slabs, with the film still strained.", "shortest_distance_across_A": "The shortest distance between an atom of the substrate and one of the film.", "interface_dipole_eV": "How far joining raises the film's levels against the substrate's, from where a common vacuum level puts them."}, "search": ["the learned potential PET-MAD, with D3's dispersion, relaxed 32 placings, and has a work of separation of 1.20 J/m² for this one", "Ba₂Bi₂O₅ ends, before relaxing and in one cell of its face, in BiO, BaO at 0.5 Å, O₂ at 0.9 Å, BaBi at 1.2 Å", "AgInO₂ ends, before relaxing and in one cell of its face, in AgInO₂, AgInO₂ at 1.6 Å"], "other_endings": [], "bonding": "shortest distance across 2.11 Å (In–O, the film's atom first); contacts within 1.17 times their covalent radii and 0.7 Å of both atoms' shortest: In–O 4.3 per nm² at 2.11–2.25 Å, O–Bi 2.8 per nm² at 2.44–2.47 Å, O–Ba 2.8 per nm² at 2.59–2.81 Å, Ag–Ba 2.8 per nm² at 3.38–3.75 Å", "structure": {"cell_A": [[7.339, 0.0, 0.0], [1.117, 9.617, 0.0], [0.0, 0.0, 53.76]], "symbols": "Bi O O Ba O O Bi Ba O O Ba Bi O O Ba O O Bi Bi O O Ba O O Bi Ba O O Ba Bi O O Ba O O Bi Bi O O Ba O O Bi Ba O O Ba Bi O O Ba O O Bi Bi O O Ba O O Bi Ba O O Ba Bi O O Ba O O Bi Ag In O O Ag In O O Ag In O O Ag In O O Ag In O O Ag In O O Ag In O O Ag In O O Ag In O O Ag In O O Ag In O O Ag In O O Ag In O O Ag In O O Ag In O O Ag In O O Ag In O O Ag In O O Ag In O O Ag In O O Ag In O O Ag In O O Ag In O O Ag In O O Ag In O O Ag In O O Ag In O O Ag In O O", "substrate_atoms": 72, "positions_from_the_learned_potential_A": [[5.08, 7.88, 6.59], [3.09, 3.05, 7.0], [3.85, 9.49, 6.98], [1.45, 7.41, 7.16], [0.74, 5.0, 7.45], [3.86, 6.73, 7.75], [4.45, 1.68, 7.55], [0.88, 2.09, 7.64], [6.43, 8.23, 8.13], [5.77, 3.21, 8.5], [3.24, 4.61, 9.06], [6.88, 4.98, 9.11], [0.47, 0.1, 9.26], [3.48, 1.54, 9.42], [3.91, 8.56, 9.84], [1.35, 6.82, 9.76], [0.92, 3.79, 10.1], [7.63, 8.51, 10.3], [4.98, 1.92, 11.2], [4.23, 6.63, 11.51], [3.88, 3.64, 11.66], [1.32, 1.84, 11.67], [1.78, 8.73, 12.02], [3.66, 0.75, 12.3], [5.54, 5.27, 12.36], [1.88, 5.73, 12.39], [6.22, 2.21, 13.08], [6.78, 7.02, 13.08], [4.34, 8.31, 13.77], [8.02, 8.77, 13.81], [1.45, 3.68, 13.87], [4.44, 5.31, 14.15], [3.78, 2.59, 14.5], [1.22, 0.78, 14.5], [2.01, 7.45, 14.69], [7.46, 2.52, 14.95], [6.1, 5.61, 15.89], [4.22, 0.68, 16.15], [5.0, 7.35, 16.34], [2.44, 5.54, 16.35], [1.78, 2.82, 16.7], [4.78, 4.45, 16.98], [6.66, 8.98, 17.04], [3.0, 9.43, 17.07], [7.34, 5.92, 17.76], [6.78, 1.11, 17.76], [4.34, 2.4, 18.45], [0.68, 2.86, 18.49], [2.56, 7.38, 18.54], [5.56, 9.02, 18.83], [4.93, 6.3, 19.21], [2.36, 4.54, 19.2], [2.02, 1.55, 19.34], [1.23, 6.26, 19.61], [7.21, 9.3, 20.53], [5.35, 4.5, 21.1], [5.18, 1.52, 21.0], [3.55, 9.21, 20.99], [2.76, 6.55, 21.59], [5.88, 8.16, 21.66], [6.76, 3.17, 21.82], [2.95, 3.72, 21.71], [1.13, 9.49, 22.3], [0.57, 4.86, 22.81], [5.18, 6.12, 23.41], [1.44, 6.78, 23.24], [2.66, 1.58, 22.77], [5.99, 2.82, 23.74], [4.78, 0.47, 23.72], [3.57, 8.79, 23.88], [2.81, 6.13, 24.65], [1.1, 0.84, 23.96], [1.79, 5.96, 46.98], [5.46, 5.95, 47.01], [7.26, 5.05, 47.16], [6.78, 2.05, 47.17], [7.58, 8.36, 45.35], [7.02, 3.55, 45.6], [1.58, 2.56, 45.44], [5.12, 4.54, 45.44], [1.79, 5.95, 43.85], [5.46, 5.95, 43.83], [7.36, 4.91, 43.87], [6.67, 2.19, 43.87], [7.58, 8.36, 42.21], [7.02, 3.55, 42.21], [1.58, 2.52, 42.21], [5.12, 4.58, 42.21], [1.8, 5.95, 40.56], [5.46, 5.95, 40.56], [7.36, 4.93, 40.56], [6.68, 2.17, 40.56], [7.58, 8.36, 38.91], [7.02, 3.55, 38.91], [1.58, 2.52, 38.91], [5.12, 4.58, 38.91], [1.8, 5.95, 37.26], [5.46, 5.95, 37.26], [7.36, 4.93, 37.26], [6.68, 2.17, 37.26], [7.58, 8.36, 35.61], [7.02, 3.55, 35.61], [1.58, 2.52, 35.61], [5.12, 4.58, 35.61], [1.8, 5.95, 33.95], [5.46, 5.95, 33.96], [7.36, 4.93, 33.95], [6.68, 2.17, 33.95], [7.58, 8.36, 32.3], [7.02, 3.55, 32.3], [1.58, 2.52, 32.3], [5.12, 4.58, 32.3], [1.8, 5.95, 30.65], [5.46, 5.95, 30.65], [7.36, 4.93, 30.65], [6.68, 2.17, 30.65], [7.59, 8.32, 29.1], [6.97, 3.53, 28.99], [1.55, 2.51, 28.99], [5.1, 4.57, 29.03], [1.73, 5.79, 27.53], [5.42, 5.91, 27.31], [7.29, 4.84, 27.29], [6.56, 2.11, 27.37], [7.33, 8.24, 26.16], [6.81, 3.44, 25.68], [1.41, 2.56, 25.73], [5.07, 4.56, 25.71], [4.91, 1.15, 46.98], [1.23, 1.15, 47.01], [3.03, 0.25, 47.16], [3.67, 6.86, 47.17], [3.35, 3.55, 45.35], [3.91, 8.36, 45.6], [5.81, 7.37, 45.44], [2.01, 9.35, 45.44], [4.9, 1.14, 43.85], [1.23, 1.15, 43.83], [3.14, 0.1, 43.87], [3.56, 7.0, 43.87], [3.35, 3.55, 42.21], [3.91, 8.36, 42.21], [5.81, 7.33, 42.21], [2.01, 9.39, 42.21], [4.91, 1.14, 40.56], [1.24, 1.15, 40.56], [3.13, 0.12, 40.56], [3.56, 6.98, 40.56], [3.35, 3.55, 38.91], [3.91, 8.36, 38.91], [5.81, 7.33, 38.91], [2.01, 9.39, 38.91], [4.91, 1.14, 37.26], [1.24, 1.15, 37.26], [3.13, 0.12, 37.26], [3.56, 6.98, 37.26], [3.35, 3.55, 35.61], [3.91, 8.36, 35.61], [5.81, 7.33, 35.61], [2.01, 9.39, 35.61], [4.91, 1.14, 33.95], [1.24, 1.15, 33.96], [3.13, 0.12, 33.95], [3.56, 6.98, 33.95], [3.35, 3.55, 32.3], [3.91, 8.36, 32.3], [5.81, 7.33, 32.3], [2.01, 9.39, 32.3], [4.91, 1.14, 30.65], [1.24, 1.15, 30.65], [3.13, 0.12, 30.65], [3.56, 6.98, 30.65], [3.32, 3.54, 29.01], [3.92, 8.36, 29.01], [5.82, 7.3, 28.99], [2.0, 9.39, 29.06], [4.79, 1.06, 27.44], [1.18, 1.13, 27.37], [3.04, 0.01, 27.25], [3.49, 6.83, 27.59], [3.19, 3.66, 25.79], [3.49, 7.94, 25.8], [5.56, 7.36, 25.67], [1.78, 9.19, 26.01]], "relaxed_positions_A": [[5.08, 7.88, 6.59], [3.09, 3.05, 7.0], [3.85, 9.49, 6.98], [1.45, 7.41, 7.16], [0.74, 5.0, 7.45], [3.86, 6.73, 7.75], [4.45, 1.68, 7.55], [0.88, 2.09, 7.64], [6.43, 8.23, 8.13], [5.77, 3.21, 8.5], [3.24, 4.61, 9.06], [6.88, 4.98, 9.11], [0.47, 0.1, 9.26], [3.48, 1.54, 9.42], [3.91, 8.56, 9.84], [1.35, 6.82, 9.76], [0.92, 3.79, 10.1], [7.63, 8.51, 10.3], [4.98, 1.92, 11.2], [4.23, 6.63, 11.51], [3.88, 3.64, 11.66], [1.32, 1.84, 11.67], [1.78, 8.73, 12.02], [3.66, 0.75, 12.3], [5.54, 5.27, 12.36], [1.88, 5.73, 12.39], [6.22, 2.21, 13.08], [6.78, 7.02, 13.08], [4.34, 8.31, 13.77], [8.02, 8.77, 13.81], [1.45, 3.68, 13.87], [4.44, 5.31, 14.15], [3.78, 2.59, 14.5], [1.22, 0.78, 14.5], [2.01, 7.45, 14.69], [7.46, 2.52, 14.95], [6.1, 5.61, 15.89], [4.22, 0.68, 16.15], [5.0, 7.35, 16.34], [2.44, 5.54, 16.35], [1.78, 2.82, 16.7], [4.78, 4.45, 16.98], [6.66, 8.98, 17.04], [3.0, 9.43, 17.07], [7.34, 5.92, 17.76], [6.78, 1.11, 17.76], [4.34, 2.4, 18.45], [0.68, 2.86, 18.49], [2.56, 7.38, 18.54], [5.56, 9.02, 18.83], [4.94, 6.3, 19.23], [2.37, 4.52, 19.21], [2.01, 1.53, 19.3], [1.25, 6.25, 19.63], [7.25, 9.33, 20.51], [5.4, 4.53, 21.11], [5.23, 1.55, 20.98], [3.58, 9.23, 20.97], [2.79, 6.59, 21.53], [5.92, 8.2, 21.66], [6.82, 3.2, 21.81], [3.01, 3.77, 21.77], [1.15, 9.53, 22.28], [0.62, 4.9, 22.78], [5.25, 6.16, 23.4], [1.49, 6.82, 23.22], [2.67, 1.61, 22.74], [6.05, 2.84, 23.71], [4.81, 0.51, 23.7], [3.62, 8.81, 23.87], [2.88, 6.15, 24.58], [1.13, 0.85, 23.95], [1.79, 5.92, 46.98], [5.46, 5.92, 47.01], [7.25, 5.02, 47.16], [6.78, 2.01, 47.17], [7.57, 8.33, 45.34], [7.01, 3.52, 45.6], [1.58, 2.53, 45.44], [5.11, 4.51, 45.44], [1.79, 5.92, 43.85], [5.46, 5.92, 43.83], [7.36, 4.88, 43.87], [6.67, 2.16, 43.87], [7.57, 8.32, 42.21], [7.01, 3.52, 42.21], [1.57, 2.49, 42.21], [5.12, 4.55, 42.21], [1.79, 5.92, 40.56], [5.46, 5.92, 40.56], [7.36, 4.89, 40.56], [6.67, 2.14, 40.56], [7.57, 8.32, 38.91], [7.01, 3.52, 38.91], [1.57, 2.49, 38.91], [5.12, 4.55, 38.91], [1.79, 5.92, 37.26], [5.46, 5.92, 37.26], [7.36, 4.89, 37.26], [6.67, 2.14, 37.26], [7.57, 8.32, 35.61], [7.01, 3.52, 35.61], [1.57, 2.49, 35.61], [5.12, 4.55, 35.61], [1.79, 5.92, 33.95], [5.46, 5.92, 33.95], [7.36, 4.89, 33.95], [6.67, 2.14, 33.95], [7.57, 8.32, 32.3], [7.01, 3.52, 32.3], [1.57, 2.49, 32.3], [5.12, 4.55, 32.3], [1.79, 5.92, 30.65], [5.46, 5.92, 30.65], [7.36, 4.89, 30.65], [6.67, 2.14, 30.65], [7.58, 8.29, 29.1], [6.97, 3.5, 28.99], [1.54, 2.48, 28.98], [5.09, 4.53, 29.02], [1.72, 5.78, 27.54], [5.41, 5.87, 27.32], [7.29, 4.81, 27.29], [6.56, 2.08, 27.35], [7.33, 8.25, 26.14], [6.84, 3.43, 25.67], [1.43, 2.54, 25.73], [5.08, 4.54, 25.69], [4.9, 1.11, 46.98], [1.23, 1.11, 47.01], [3.02, 0.21, 47.16], [3.67, 6.82, 47.17], [3.34, 3.52, 45.34], [3.9, 8.32, 45.6], [5.8, 7.34, 45.44], [2.0, 9.31, 45.44], [4.9, 1.11, 43.85], [1.23, 1.11, 43.83], [3.13, 0.07, 43.87], [3.56, 6.96, 43.87], [3.35, 3.51, 42.21], [3.9, 8.33, 42.21], [5.8, 7.3, 42.21], [2.0, 9.35, 42.21], [4.9, 1.11, 40.56], [1.23, 1.11, 40.56], [3.13, 0.08, 40.56], [3.56, 6.95, 40.56], [3.35, 3.51, 38.91], [3.9, 8.33, 38.91], [5.8, 7.3, 38.91], [2.0, 9.35, 38.91], [4.9, 1.11, 37.26], [1.23, 1.11, 37.26], [3.13, 0.08, 37.26], [3.56, 6.95, 37.26], [3.35, 3.51, 35.61], [3.9, 8.33, 35.61], [5.8, 7.3, 35.61], [2.0, 9.35, 35.61], [4.9, 1.11, 33.95], [1.23, 1.11, 33.95], [3.13, 0.08, 33.95], [3.56, 6.95, 33.95], [3.35, 3.51, 32.3], [3.9, 8.33, 32.3], [5.8, 7.3, 32.3], [2.0, 9.35, 32.3], [4.9, 1.11, 30.65], [1.23, 1.11, 30.65], [3.13, 0.08, 30.65], [3.56, 6.95, 30.65], [3.32, 3.51, 29.0], [3.91, 8.33, 29.01], [5.81, 7.27, 28.98], [1.99, 9.36, 29.05], [4.78, 1.05, 27.41], [1.18, 1.1, 27.37], [3.04, -0.01, 27.25], [3.48, 6.81, 27.57], [3.22, 3.62, 25.82], [3.53, 7.94, 25.79], [5.58, 7.32, 25.69], [1.8, 9.17, 25.97]], "largest_force_eV_per_A": 0.049}, "run_times": ["structure search with the learned potential PET-MAD and D3 (184 atoms): 453 s on 16 vCPUs (AMD EPYC).", "r²SCAN+rVV10 potentials and edges of a bulk crystal in our DFT code, 2 runs (4 to 18 atoms): 7 to 12 s each on 16 vCPUs (Intel Xeon).", "HSE06 band edges of a bulk crystal in our DFT code (18 atoms): 12 s on 60 vCPUs (AMD EPYC).", "HSE06 band edges of a bulk crystal in our DFT code (4 atoms): 6 s on 16 vCPUs (AMD EPYC).", "r²SCAN+rVV10 relaxation of a slab in our DFT code, 3 runs (72 to 184 atoms): 66 to 454 s each on 16 vCPUs (AMD EPYC, Intel Xeon).", "r²SCAN+rVV10 single point of a slab in our DFT code, 3 runs (72 to 184 atoms): 75 to 287 s each on 16 vCPUs (Intel Xeon)."]}